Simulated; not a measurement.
{"series": "Paramagnetic pairs with Ge on a site of Si in 4H-SiC, at the charge 0", "what_changes": "its partner (a small v is a vacancy)", "about": "These values are gathered from the members' own records, and the series may have further members that aren't given here. A pair of members is compared in the methods that have both. The methods disagree on it if two put it in opposite orders, each by more than any stated margin, and it's otherwise too close to tell if one is within that margin. Signs are counted likewise. A percentage is null where the mean size is within the margin. Agreement between methods doesn't show that they're right.", "quantities": [{"quantity": "the principal hyperfine coupling of ¹³C, for the shell and along the axis where it's largest in HSE06, in MHz", "methods_and_checks": ["These are calculated by DFT in VASP, in HSE06, a dielectric-dependent PBE0, r²SCAN and PBEsol, all at HSE06's static structure, with no spin–orbit coupling. Even in the hybrids, a small isotropic part can be off by tens of per cent or more for that reason, as each record's tests on radicals show. Each cell has one k-point. For the same spin density a coupling goes as 1/S. Against measured couplings, HSE06's median error in size was 7% for nuclei other than transition-metal guests' own, which passed our check, and 39% for those, which missed it: d³ and d⁵ ions were too small, and the d⁷ and d⁸ ions of Co, Ni and Cu too large."], "members": [{"member": "Al_Si, S = 1/2", "note": "on the hexagonal site of Si and the hexagonal site of Si; its spin is spread widely. In PBEsol this coupling differs between the one k-point and a mesh by 19% of the larger.", "HSE06": 51.5, "DD-PBE0": 41.1, "r²SCAN": 43.1, "PBEsol": 27.2}, {"member": "B_C, S = 1/2", "note": "on the hexagonal site of Si and the quasi-cubic site of C", "HSE06": 42.0, "DD-PBE0": 38.5, "r²SCAN": 47.8, "PBEsol": 30.9}, {"member": "B_Si, S = 1/2", "note": "on the hexagonal site of Si and the hexagonal site of Si", "HSE06": 187.0, "DD-PBE0": 172.0, "r²SCAN": 227.0, "PBEsol": 134.0}, {"member": "F_C, S = 1/2", "note": "on the hexagonal site of Si and the quasi-cubic site of C. In PBEsol this coupling differs between the one k-point and a mesh by 17% of the larger.", "HSE06": 33.5, "DD-PBE0": 34.0, "r²SCAN": 34.4, "PBEsol": 36.2}, {"member": "H_i, S = 1/2", "note": "on the quasi-cubic site of Si; never the lowest charge. In PBEsol this coupling differs between the one k-point and a mesh by 13% of the larger.", "HSE06": 28.8, "DD-PBE0": 27.9, "r²SCAN": 31.9, "PBEsol": 26.1}, {"member": "V_Si, S = 1/2", "note": "on the hexagonal site of Si and the quasi-cubic site of Si", "HSE06": -23.5, "DD-PBE0": -21.4, "r²SCAN": -20.5, "PBEsol": -19.2}], "agreement": {"margin": 1.0, "all methods": {"on_each_member's_sign": {"agree": 6, "disagree": 0}, "on_each_pair's_order": {"agree": 12, "disagree": 3}}, "DD-PBE0 against HSE06": {"on_each_member's_sign": {"agree": 6, "disagree": 0}, "on_each_pair's_order": {"agree": 15, "disagree": 0}, "mean_difference": -4.53, "mean_absolute_difference_as_percent_of_the_mean_size": 8.8, "mean_absolute_difference_in_changes_between_members_as_percent_of_their_mean_size": 10.7}, "r²SCAN against HSE06": {"on_each_member's_sign": {"agree": 6, "disagree": 0}, "on_each_pair's_order": {"agree": 14, "disagree": 1}, "mean_difference": 7.4, "mean_absolute_difference_as_percent_of_the_mean_size": 16.7, "mean_absolute_difference_in_changes_between_members_as_percent_of_their_mean_size": 22.7}, "PBEsol against HSE06": {"on_each_member's_sign": {"agree": 6, "disagree": 0}, "on_each_pair's_order": {"agree": 12, "disagree": 3}, "mean_difference": -14.0, "mean_absolute_difference_as_percent_of_the_mean_size": 26.8, "mean_absolute_difference_in_changes_between_members_as_percent_of_their_mean_size": 33.3}}}, {"quantity": "the principal hyperfine coupling of ²⁹Si, for the shell and along the axis where it's largest in HSE06, in MHz", "methods_and_checks": ["These are calculated by DFT in VASP, in HSE06, a dielectric-dependent PBE0, r²SCAN and PBEsol, all at HSE06's static structure, with no spin–orbit coupling. Even in the hybrids, a small isotropic part can be off by tens of per cent or more for that reason, as each record's tests on radicals show. Each cell has one k-point. For the same spin density a coupling goes as 1/S. Against measured couplings, HSE06's median error in size was 7% for nuclei other than transition-metal guests' own, which passed our check, and 39% for those, which missed it: d³ and d⁵ ions were too small, and the d⁷ and d⁸ ions of Co, Ni and Cu too large."], "members": [{"member": "Al_Si, S = 1/2", "note": "on the hexagonal site of Si and the hexagonal site of Si; its spin is spread widely. In PBEsol this coupling differs between the one k-point and a mesh by 37% of the larger.", "HSE06": 23.7, "DD-PBE0": 18.1, "r²SCAN": 15.3, "PBEsol": 9.13}, {"member": "B_C, S = 1/2", "note": "on the hexagonal site of Si and the quasi-cubic site of C. In PBEsol this coupling differs between the one k-point and a mesh by 11% of the larger.", "HSE06": -60.1, "DD-PBE0": -55.4, "r²SCAN": -55.7, "PBEsol": -51.4}, {"member": "B_Si, S = 1/2", "note": "on the hexagonal site of Si and the hexagonal site of Si", "HSE06": 30.2, "DD-PBE0": 26.9, "r²SCAN": 28.7, "PBEsol": 19.0}, {"member": "F_C, S = 1/2", "note": "on the hexagonal site of Si and the quasi-cubic site of C", "HSE06": -224.0, "DD-PBE0": -210.0, "r²SCAN": -253.0, "PBEsol": -179.0}, {"member": "H_i, S = 1/2", "note": "on the quasi-cubic site of Si; never the lowest charge. In PBEsol this coupling differs between the one k-point and a mesh by 16% of the larger.", "HSE06": -36.0, "DD-PBE0": -36.2, "r²SCAN": -38.9, "PBEsol": -37.1}, {"member": "V_Si, S = 1/2", "note": "on the hexagonal site of Si and the quasi-cubic site of Si", "HSE06": -30.6, "DD-PBE0": -33.2, "r²SCAN": -36.7, "PBEsol": -40.9}], "agreement": {"margin": 1.0, "all methods": {"on_each_member's_sign": {"agree": 6, "disagree": 0}, "on_each_pair's_order": {"agree": 14, "disagree": 1}}, "DD-PBE0 against HSE06": {"on_each_member's_sign": {"agree": 6, "disagree": 0}, "on_each_pair's_order": {"agree": 15, "disagree": 0}, "mean_difference": 1.17, "mean_absolute_difference_as_percent_of_the_mean_size": 7.5, "mean_absolute_difference_in_changes_between_members_as_percent_of_their_mean_size": 8.1}, "r²SCAN against HSE06": {"on_each_member's_sign": {"agree": 6, "disagree": 0}, "on_each_pair's_order": {"agree": 15, "disagree": 0}, "mean_difference": -7.25, "mean_absolute_difference_as_percent_of_the_mean_size": 12.9, "mean_absolute_difference_in_changes_between_members_as_percent_of_their_mean_size": 12.5}, "PBEsol against HSE06": {"on_each_member's_sign": {"agree": 6, "disagree": 0}, "on_each_pair's_order": {"agree": 14, "disagree": 1}, "mean_difference": 2.76, "mean_absolute_difference_as_percent_of_the_mean_size": 22.5, "mean_absolute_difference_in_changes_between_members_as_percent_of_their_mean_size": 24.0}}}]}